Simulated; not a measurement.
{"material": "I4/m Zr₅Te₄(100) on P2/c InTaO₄(110)", "family": "metals on semiconductors and insulators", "design": {"substrate": "InTaO4", "film": "Zr5Te4", "fit": 1}, "method": "One abrupt interface between two stoichiometric slabs in vacuum, at 0 K, with the film strained to the substrate. Indices are on the axes of each space group's standard setting. Each crystal was relaxed beforehand in r²SCAN+rVV10 in VASP. The learned potential PET-MAD ranked its faces and endings, and with D3 chose the arrangement, and but for magnetic metals and some other magnets set the film's thinning and inner displacements and each slab's far face, which DFT holds as they are. r²SCAN+rVV10 in our DFT code (PAW, 480 eV, dipole correction) relaxed up to 6 Å on each side of the interface, and the same atoms of each slab alone, for up to three pairs of endings. The values are those of the pair with the highest work of separation less the cost of its two cuts, which is the potential's less what the bare slabs gain in DFT. Band edges are those of the unstrained bulk crystals in HSE06, plus any spin–orbit shift from r²SCAN in VASP, lined up by the atoms' potentials in each slab's middle, and followed to the interface along any field there.", "check_against_measurements": {"summary": "The barriers were compared with published measurements on 249 pairs, whatever face was measured and with a pair's two barriers related by its measured gap, and were 0.45 eV off for electrons and 0.53 for holes (root mean square), with the largest misses on wide gaps. Their differences between two substrates under one metal beat predicting none, though for electrons only narrowly without the gaps of over 5 eV, but those between two metals on one substrate didn't: they were 0.44 eV off against 0.38, though 70% of those measured at 0.2 eV or more had the right sign. The works were compared with those of 62 pairs, mostly from liquid drops on ceramics or glass and then raised by 28% (the median by which the solid metals' calculated surface energies exceed their liquids' measured surface tensions), and were 0.76 J/m² too high on average, most of all on nitrides, SiC and diamond, and their differences were worse than predicting none (1.04 against 0.54 J/m²). The dipole is unchecked. Where two metals' barriers were calculated to differ by 0.65 eV or more, the measured difference was typically a third of that, so a ranking of metals is the calculation's, and may not hold in real contacts. The 25 electron barriers that were calculated at 0.6 eV or less, with 1.5 eV or more for holes, were 0.5 eV too low on average. About a fifth of the library was added after this comparison: most of its magnets, ordered alloys and semimetals, every crystal of over 24 atoms, and those with Pr, Nd or a noble gas. Eleven electron barriers with those metals, seven of them Cr's, were then 0.77 eV off, or 0.43 without Cr on BN, which was 2.2 eV too low. Three more were stopped unfinished.", "properties": {"electron barrier": {"bar": "missed, with an error in a change of substrate of 0.63 eV, against a bar of 0.40 and 1.31 for predicting no change", "least_change_taken_as_resolved": "0.65 eV"}, "hole barrier": {"bar": "missed, with an error in a change of substrate of 0.80 eV, against a bar of 0.40 and 1.71 for predicting no change", "least_change_taken_as_resolved": "0.8 eV"}}, "failed": {"a barrier's change between two metals on one substrate": "an error of 0.44 eV, against a bar of 0.40 and 0.38 for predicting no change", "work of separation": "an error in a change of 1.04 J/m², against a bar of 0.45 and 0.54 for predicting no change"}}, "known_limit": "Against measurements of liquid metals on crystals with a gap, this method's works of separation did worse than predicting no change. They are those of ideal, clean faces, and can be many times the measured ones, above all on diamond, SiC and nitrides.", "warnings": ["Nothing tests how far the two crystals would react in time, or whether this interface could be grown. Other faces, endings or oxygen contents can give very different values."], "caution": "Some of these results are doubtful; see the notes after them.", "substrate": {"formula": "InTaO4", "space_group": "P2/c", "lattice_lengths_A": [4.837, 5.782, 5.162], "face": "(110)", "cells_in_the_ending": 1, "outer_planes_before_relaxing": "InTaO₂, O₂ at 0.8 Å, O₂ at 2.0 Å, InTaO₂ at 2.7 Å", "on_the_relaxed_bare_face": "each element's outermost atom lies at a depth of 0.0 Å for O, 0.6 Å for In and 0.7 Å for Ta", "hse06_gap_eV": 5.36, "r2scan_rvv10_gap_without_spin_orbit_coupling_eV": 4.31, "spin_orbit_coupling_included": true, "bare_ionisation_energy_eV": 8.13, "bare_electron_affinity_eV": 2.77}, "film": {"formula": "Zr5Te4", "space_group": "I4/m", "lattice_lengths_A": [10.804, 10.804, 3.87], "face": "(100)", "cells_in_the_ending": 1, "outer_planes_before_relaxing": "Te, Zr at 1.0 Å, Zr at 1.6 Å, Te at 2.5 Å", "on_the_relaxed_bare_face": "each element's outermost atom lies at a depth of 0.0 Å for Te and 1.1 Å for Zr", "note": "The lattice lengths are the unstrained crystal's, and the bare levels the strained film's.", "bare_work_function_eV": 3.44}, "fit": "2 cells of Zr₅Te₄(100) on 2 of InTaO₄(110), with [001] along [1-10], in 77.8 Å² and 174 atoms; the film is strained by −2.4% and −4.7% in the plane and +3.9% along its normal", "values": {"electron_barrier_eV": 1.31, "hole_barrier_eV": 4.05, "work_of_separation_J_per_m2": 1.5, "shortest_distance_across_A": 2.11, "interface_dipole_eV": -0.63}, "standard_errors": {}, "definitions": {"electron_barrier_eV": "The substrate's conduction edge less the Fermi level.", "hole_barrier_eV": "The Fermi level less the substrate's valence edge.", "work_of_separation_J_per_m2": "The energy to part the interface into two relaxed slabs, with the film still strained.", "shortest_distance_across_A": "The shortest distance between an atom of the substrate and one of the film.", "interface_dipole_eV": "How far joining raises the film's levels against the substrate's, from where a common vacuum level puts them."}, "search": ["the learned potential PET-MAD, with D3's dispersion, relaxed 32 placings, and has a work of separation of 1.54 J/m² for this one", "InTaO₄ ends, before relaxing and in one cell of its face, in InTaO₂, O₂ at 0.8 Å, O₂ at 2.0 Å, InTaO₂ at 2.7 Å", "Zr₅Te₄ ends, before relaxing and in one cell of its face, in Te, Zr at 1.0 Å, Zr at 1.6 Å, Te at 2.5 Å"], "other_endings": [], "bonding": "shortest distance across 2.11 Å (Zr–O, the film's atom first); contacts within 1.17 times their covalent radii and 0.7 Å of both atoms' shortest: Zr–O 6.4 per nm² at 2.11–2.25 Å, Te–Ta 2.6 per nm² at 3.25–3.27 Å", "structure": {"cell_A": [[-0.112, 7.537, 0.0], [-10.324, 0.0, 0.0], [0.0, 0.0, 50.4]], "symbols": "O O Ta In O O O O In Ta O O O O Ta In O O O O In Ta O O O O Ta In O O O O In Ta O O O O Ta In O O O O In Ta O O O O Ta In O O O O In Ta O O O O Ta In O O O O In Ta O O O O Ta In O O O O In Ta O O O O Ta In O O O O In Ta O O O O Ta In O O O O In Ta O O O O Ta In O O O O In Ta O O Te Zr Zr Te Zr Te Zr Zr Te Te Zr Zr Te Zr Te Zr Zr Te Te Zr Zr Te Zr Te Zr Zr Te Te Zr Zr Te Zr Te Zr Zr Te Te Zr Zr Te Zr Te Zr Zr Te Te Zr Zr Te Zr Te Zr Zr Te", "substrate_atoms": 120, "positions_from_the_learned_potential_A": [[-3.35, 4.59, 6.93], [-3.81, 1.1, 6.88], [-3.83, 2.86, 7.6], [-3.56, 6.63, 7.51], [-0.39, 3.23, 8.02], [-1.71, 7.23, 8.15], [-2.95, 2.6, 9.22], [-4.59, 6.27, 9.32], [-1.11, 3.44, 9.94], [-1.11, 7.19, 9.88], [-0.28, 1.38, 10.13], [-2.05, 5.31, 10.15], [-2.66, 0.03, 10.93], [-4.48, 3.96, 10.99], [-3.7, 5.68, 11.19], [-3.68, 1.87, 11.21], [-0.17, 6.63, 11.72], [-1.91, 2.86, 11.89], [-2.95, 5.55, 12.92], [-4.64, 1.78, 13.08], [-1.18, 6.56, 13.59], [-1.12, 2.77, 13.61], [-0.37, 4.49, 13.8], [-2.06, 0.88, 13.83], [-2.76, 3.12, 14.67], [-4.57, 7.04, 14.7], [-3.7, 1.23, 14.89], [-3.76, 4.98, 14.91], [-0.18, 2.21, 15.43], [-1.98, 5.99, 15.58], [-2.95, 1.11, 16.63], [-4.76, 4.89, 16.78], [-1.18, 2.12, 17.3], [-1.23, 5.87, 17.32], [-0.37, 0.06, 17.51], [-2.18, 3.98, 17.54], [-2.87, 6.22, 18.38], [-4.57, 2.61, 18.41], [-3.82, 4.33, 18.6], [-3.76, 0.54, 18.62], [-0.29, 5.31, 19.14], [-1.98, 1.55, 19.29], [-3.08, 4.22, 20.34], [-4.76, 0.47, 20.5], [-1.31, 5.26, 20.91], [-1.19, 1.43, 21.01], [-0.48, 3.19, 21.2], [-2.29, 7.1, 21.27], [-2.81, 1.79, 22.16], [-4.78, 5.71, 22.19], [-3.94, 7.42, 22.36], [-3.9, 3.6, 22.22], [-0.26, 0.94, 22.85], [-2.24, 4.75, 22.9], [-3.31, 7.38, 24.07], [-4.55, 3.62, 24.19], [-1.61, 1.24, 24.57], [-0.93, 5.0, 24.14], [-0.82, 6.72, 24.97], [-1.67, 4.49, 25.86], [-8.52, 4.59, 6.93], [-8.97, 1.1, 6.88], [-9.0, 2.86, 7.6], [-8.73, 6.63, 7.51], [-5.55, 3.23, 8.02], [-6.87, 7.23, 8.15], [-8.12, 2.6, 9.22], [-9.75, 6.27, 9.32], [-6.27, 3.44, 9.94], [-6.27, 7.19, 9.88], [-5.44, 1.38, 10.13], [-7.21, 5.31, 10.15], [-7.82, 0.03, 10.93], [-9.64, 3.96, 10.99], [-8.86, 5.68, 11.19], [-8.84, 1.87, 11.21], [-5.33, 6.63, 11.72], [-7.07, 2.86, 11.89], [-8.11, 5.55, 12.92], [-9.81, 1.78, 13.08], [-6.34, 6.56, 13.59], [-6.28, 2.77, 13.61], [-5.53, 4.49, 13.8], [-7.23, 0.88, 13.83], [-7.92, 3.12, 14.67], [-9.73, 7.04, 14.7], [-8.87, 1.23, 14.89], [-8.92, 4.98, 14.91], [-5.34, 2.21, 15.43], [-7.15, 5.99, 15.58], [-8.11, 1.11, 16.63], [-9.92, 4.89, 16.78], [-6.34, 2.12, 17.3], [-6.4, 5.87, 17.32], [-5.53, 0.06, 17.51], [-7.34, 3.98, 17.54], [-8.04, 6.22, 18.38], [-9.73, 2.61, 18.41], [-8.98, 4.33, 18.6], [-8.92, 0.54, 18.62], [-5.46, 5.31, 19.14], [-7.15, 1.55, 19.29], [-8.27, 4.3, 20.4], [-9.94, 0.4, 20.49], [-6.45, 5.24, 20.99], [-6.4, 1.39, 21.01], [-5.72, 3.16, 21.22], [-7.49, 7.06, 21.24], [-8.04, 1.78, 22.09], [-10.06, 5.71, 22.47], [-9.06, 7.5, 22.42], [-8.99, 3.61, 22.3], [-5.46, 0.9, 22.86], [-7.24, 4.49, 23.27], [-8.15, 7.28, 23.96], [-10.13, 3.52, 24.06], [-6.13, 0.57, 24.9], [-6.13, 4.26, 24.77], [-5.87, 5.58, 26.12], [-6.67, 2.81, 25.8], [-10.18, 0.85, 43.52], [-8.38, 6.52, 42.38], [-1.25, 6.48, 41.74], [-6.51, 0.89, 41.08], [-9.63, 4.62, 40.42], [-2.38, 4.59, 39.88], [-7.6, 6.53, 39.06], [-0.74, 6.49, 38.35], [-5.0, 6.51, 37.89], [-9.05, 4.62, 37.39], [-3.0, 4.65, 36.97], [-6.44, 4.61, 36.28], [-1.43, 6.54, 35.43], [-4.46, 6.52, 34.85], [-7.47, 6.47, 34.28], [-2.42, 4.65, 33.43], [-5.85, 4.6, 32.73], [-10.07, 0.86, 32.31], [-3.91, 6.52, 31.81], [-8.16, 6.51, 31.34], [-1.28, 6.53, 30.67], [-6.45, 0.89, 29.8], [-9.61, 4.65, 29.31], [-2.42, 4.56, 28.87], [-6.99, 6.65, 27.48], [-0.98, 6.29, 27.02], [-8.9, 4.83, 26.46], [-10.24, 4.61, 43.52], [-8.32, 2.76, 42.38], [-1.2, 2.71, 41.74], [-6.56, 4.66, 41.08], [-9.57, 0.85, 40.42], [-2.33, 0.82, 39.88], [-7.54, 2.76, 39.06], [-0.69, 2.72, 38.35], [-4.94, 2.74, 37.89], [-8.99, 0.85, 37.39], [-2.95, 0.88, 36.97], [-6.38, 0.84, 36.28], [-1.38, 2.77, 35.43], [-4.4, 2.75, 34.85], [-7.41, 2.71, 34.28], [-2.37, 0.88, 33.43], [-5.79, 0.83, 32.73], [-10.13, 4.63, 32.31], [-3.87, 2.74, 31.83], [-8.12, 2.78, 31.32], [-1.26, 2.68, 30.71], [-6.51, 4.69, 29.74], [-9.52, 0.87, 29.35], [-2.23, 0.85, 28.58], [-7.46, 2.71, 27.79], [-0.83, 2.91, 27.0], [-9.11, 0.85, 26.47]], "relaxed_positions_A": [[-3.35, 4.59, 6.93], [-3.81, 1.1, 6.88], [-3.83, 2.86, 7.6], [-3.56, 6.63, 7.51], [-0.39, 3.23, 8.02], [-1.71, 7.23, 8.15], [-2.95, 2.6, 9.22], [-4.59, 6.27, 9.32], [-1.11, 3.44, 9.94], [-1.11, 7.19, 9.88], [-0.28, 1.38, 10.13], [-2.05, 5.31, 10.15], [-2.66, 0.03, 10.93], [-4.48, 3.96, 10.99], [-3.7, 5.68, 11.19], [-3.68, 1.87, 11.21], [-0.17, 6.63, 11.72], [-1.91, 2.86, 11.89], [-2.95, 5.55, 12.92], [-4.64, 1.78, 13.08], [-1.18, 6.56, 13.59], [-1.12, 2.77, 13.61], [-0.37, 4.49, 13.8], [-2.06, 0.88, 13.83], [-2.76, 3.12, 14.67], [-4.57, 7.04, 14.7], [-3.7, 1.23, 14.89], [-3.76, 4.98, 14.91], [-0.18, 2.21, 15.43], [-1.98, 5.99, 15.58], [-2.95, 1.11, 16.63], [-4.76, 4.89, 16.78], [-1.18, 2.12, 17.3], [-1.23, 5.87, 17.32], [-0.37, 0.06, 17.51], [-2.18, 3.98, 17.54], [-2.87, 6.22, 18.38], [-4.57, 2.61, 18.41], [-3.82, 4.33, 18.6], [-3.76, 0.54, 18.62], [-0.29, 5.31, 19.14], [-1.98, 1.55, 19.29], [-3.07, 4.21, 20.33], [-4.76, 0.45, 20.47], [-1.3, 5.25, 20.95], [-1.18, 1.43, 21.02], [-0.48, 3.19, 21.18], [-2.29, 7.09, 21.25], [-2.81, 1.79, 22.16], [-4.76, 5.7, 22.17], [-3.93, 7.41, 22.33], [-3.9, 3.6, 22.25], [-0.26, 0.92, 22.84], [-2.24, 4.76, 22.9], [-3.34, 7.36, 24.06], [-4.55, 3.63, 24.23], [-1.64, 1.21, 24.6], [-0.95, 4.97, 24.19], [-0.82, 6.7, 24.96], [-1.66, 4.47, 25.91], [-8.52, 4.59, 6.93], [-8.97, 1.1, 6.88], [-9.0, 2.86, 7.6], [-8.73, 6.63, 7.51], [-5.55, 3.23, 8.02], [-6.87, 7.23, 8.15], [-8.12, 2.6, 9.22], [-9.75, 6.27, 9.32], [-6.27, 3.44, 9.94], [-6.27, 7.19, 9.88], [-5.44, 1.38, 10.13], [-7.21, 5.31, 10.15], [-7.82, 0.03, 10.93], [-9.64, 3.96, 10.99], [-8.86, 5.68, 11.19], [-8.84, 1.87, 11.21], [-5.33, 6.63, 11.72], [-7.07, 2.86, 11.89], [-8.11, 5.55, 12.92], [-9.81, 1.78, 13.08], [-6.34, 6.56, 13.59], [-6.28, 2.77, 13.61], [-5.53, 4.49, 13.8], [-7.23, 0.88, 13.83], [-7.92, 3.12, 14.67], [-9.73, 7.04, 14.7], [-8.87, 1.23, 14.89], [-8.92, 4.98, 14.91], [-5.34, 2.21, 15.43], [-7.15, 5.99, 15.58], [-8.11, 1.11, 16.63], [-9.92, 4.89, 16.78], [-6.34, 2.12, 17.3], [-6.4, 5.87, 17.32], [-5.53, 0.06, 17.51], [-7.34, 3.98, 17.54], [-8.04, 6.22, 18.38], [-9.73, 2.61, 18.41], [-8.98, 4.33, 18.6], [-8.92, 0.54, 18.62], [-5.46, 5.31, 19.14], [-7.15, 1.55, 19.29], [-8.27, 4.28, 20.38], [-9.94, 0.39, 20.47], [-6.46, 5.22, 21.03], [-6.4, 1.38, 21.03], [-5.71, 3.15, 21.21], [-7.49, 7.05, 21.24], [-8.05, 1.77, 22.08], [-10.03, 5.7, 22.45], [-9.06, 7.47, 22.44], [-8.98, 3.62, 22.32], [-5.45, 0.9, 22.84], [-7.22, 4.49, 23.26], [-8.14, 7.31, 23.97], [-10.13, 3.51, 24.05], [-6.04, 0.58, 24.95], [-6.15, 4.25, 24.81], [-5.9, 5.55, 26.16], [-6.61, 2.76, 25.83], [-10.19, 0.82, 43.57], [-8.39, 6.49, 42.43], [-1.26, 6.45, 41.78], [-6.52, 0.86, 41.13], [-9.64, 4.59, 40.47], [-2.39, 4.56, 39.92], [-7.61, 6.5, 39.11], [-0.76, 6.46, 38.39], [-5.01, 6.48, 37.94], [-9.06, 4.59, 37.44], [-3.01, 4.62, 37.02], [-6.45, 4.58, 36.32], [-1.44, 6.51, 35.47], [-4.47, 6.49, 34.9], [-7.48, 6.44, 34.32], [-2.43, 4.62, 33.48], [-5.86, 4.57, 32.77], [-10.08, 0.83, 32.36], [-3.93, 6.49, 31.85], [-8.15, 6.48, 31.37], [-1.32, 6.5, 30.75], [-6.46, 0.85, 29.82], [-9.59, 4.62, 29.3], [-2.4, 4.56, 28.9], [-7.1, 6.61, 27.53], [-0.9, 6.25, 27.05], [-8.91, 4.76, 26.44], [-10.25, 4.58, 43.57], [-8.33, 2.73, 42.43], [-1.21, 2.68, 41.78], [-6.58, 4.63, 41.13], [-9.58, 0.82, 40.47], [-2.34, 0.79, 39.92], [-7.55, 2.73, 39.11], [-0.7, 2.69, 38.39], [-4.95, 2.71, 37.94], [-9.0, 0.82, 37.44], [-2.96, 0.86, 37.02], [-6.39, 0.81, 36.32], [-1.39, 2.74, 35.47], [-4.41, 2.72, 34.9], [-7.42, 2.68, 34.32], [-2.38, 0.85, 33.48], [-5.8, 0.8, 32.77], [-10.14, 4.6, 32.36], [-3.89, 2.71, 31.85], [-8.11, 2.73, 31.37], [-1.29, 2.66, 30.77], [-6.51, 4.64, 29.77], [-9.53, 0.81, 29.38], [-2.25, 0.81, 28.63], [-7.45, 2.68, 27.81], [-0.81, 2.9, 27.05], [-9.12, 0.84, 26.49]], "largest_force_eV_per_A": 0.041}, "notes_on_the_results": {"warnings": ["The joined cell has rearranged, moving an atom of O in InTaO₄ by 2.1 Å, and another search could end elsewhere.", "The crystals have begun to react or mix, and the values include that. These atoms have lost at least half of their shortest bonds to their own crystal, and are bonded to the other: 1 O of InTaO₄ (from In to Zr)."]}, "run_times": ["structure search with the learned potential PET-MAD and D3 (174 atoms): 373 s on 16 vCPUs (AMD EPYC).", "r²SCAN+rVV10 potentials and edges of a bulk crystal in our DFT code (12 atoms): 5 s on 16 vCPUs (AMD EPYC).", "HSE06 band edges of a bulk crystal in our DFT code (12 atoms): 8 s on 16 vCPUs (AMD EPYC).", "r²SCAN+rVV10 relaxation of a slab in our DFT code, 3 runs (54 to 174 atoms): 107 to 700 s each on 16 vCPUs (AMD EPYC, Intel Xeon).", "r²SCAN+rVV10 single point of a slab in our DFT code (174 atoms): 198 s on 60 vCPUs (Intel Xeon).", "r²SCAN+rVV10 single point of a slab in our DFT code, 2 runs (54 to 120 atoms): 65 to 116 s each on 16 vCPUs (AMD EPYC, Intel Xeon)."]}